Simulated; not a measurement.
{"formula": "La2Ag2Si3", "space_group": "Cmcm", "property": "orbital make-up of the electronic states", "method": {"name": "r²SCAN, with Löwdin's projections of the states", "program": "our DFT code", "known_error": "In our tests on 61 crystals, our DFT code and VASP agreed within 0.05 eV on a centre and 1 point on a share nine times in ten, but another choice of orbitals often changes a share by 10 to 60% of itself, and typically moves a centre by 0.1 eV, or by 0.3 for an early metal's d and 0.7 for a metal's p."}, "notes": ["Our DFT code projects the states on free atoms' orbitals, made orthogonal by Löwdin's method, and our own script averages over energy, so counts and shares are approximate.", "A shell's centre is the mean energy of the middle 80% of its filled states, over all its element's atoms, and its marks are the means around their 10% and 90% points. Its count includes its share of the bonds, so a formally empty shell has one too.", "Energies are from the Fermi level, and states are counted down to −12 eV, or −17 for La 5d and Si 3p. A shell may have gaps between its marks, so its centre is a mean and needn't be a level. Weight in a distant band can pull a mark far out, and the centre too.", "Densities of states are of both spins, and are converged to about 5%, except beside narrow peaks and in dips. Those at the Fermi level are averaged over about 0.1 eV, so beside a steep edge they take in its tail.", "The rest of the states lies in shells that aren't named, such as most elements' outer s, or in no orbital, as between the atoms. Most metals' empty p shells aren't projected on, so their neighbours' counts and shares take in part of that weight.", "The d shell of La is wide enough to take in part of the neighbours' states, so its weight in the filled states and at the Fermi level can be too high.", "The f shell of La is empty in the free atom, so its count is mixed in from other states, and its weight in the filled states and at the Fermi level depends much on the projection."], "structure": {"cell": {"a": 4.537, "b": 18.782, "c": 7.046}, "sites": [["La", "4c", 0, 0.0525, 0.25], ["La", "4c", 0, 0.843, 0.25], ["Ag", "8f", 0, 0.3152, 0.5555], ["Si", "4c", 0, 0.2217, 0.25], ["Si", "8f", 0, 0.4445, 0.0792]], "relaxed_in": "r²SCAN", "starting_structure": "a guess, made by putting other elements into a known structure and scaling its cell"}, "values": {"filled_shells": {"La 5d": {"electrons_per_atom": 2.3, "centre_eV": -2.61, "lower_mark_eV": -7.4, "upper_mark_eV": -0.6}, "La 4f": {"electrons_per_atom": 0.2, "centre_eV": -2.09, "lower_mark_eV": -6.1, "upper_mark_eV": -0.4}, "Ag 4d": {"electrons_per_atom": 9.7, "centre_eV": -5.45, "lower_mark_eV": -6.3, "upper_mark_eV": -4.2}, "Si 3p": {"electrons_per_atom": 3.0, "centre_eV": -3.01, "lower_mark_eV": -6.5, "upper_mark_eV": -1.0}}, "states_at_the_fermi_level_per_eV_per_atom": 0.22, "mean_states_per_eV_per_atom_in_ranges_from_the_fermi_level": {"−1.5 to 0 eV": 0.41, "−0.3 to 0 eV": 0.16, "0 to 0.3 eV": 0.26, "0 to 1.5 eV": 0.48}, "shares_at_the_fermi_level_percent": {"La 5d": 44, "Si 3p": 31, "La 4f": 9, "Ag 4d": 5, "the rest": 11}, "states_at_the_fermi_level_per_eV_per_atom_of_its_element": {"La 5d": 0.33, "La 4f": 0.071, "Ag 4d": 0.038, "Si 3p": 0.16}}, "ground_state": {"method": "r²SCAN", "program": "our DFT code", "energy_above_hull_meV_per_atom": 31, "magnetic_order": "none"}, "notes_on_the_results": {"notes": ["Within 1.5 eV of the Fermi level the density of states, per eV and atom and averaged over about 0.1 eV, is highest (0.73) at the upper end of that range. Within 1.5 eV of the Fermi level it is lowest (0.16) at −0.20 eV."]}, "run_times": {"this_property": ["Our DFT code, r²SCAN single point with density of states (14 atoms, 320 k-points, 2,250-point k-mesh for the density of states): 60 s on 16 vCPUs (AMD EPYC)."]}}